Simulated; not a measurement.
{"series": "The 180° wall on (10-10), the zigzag inversion boundary IDB*, in AlN, with Si in place of Al, with a charge of +1, at (0.333, 0.667, 0) of the non-polar parent's cell", "what_changes": "the biaxial strain", "about": "These values are gathered from the members' own records, and the series may have further members that aren't given here. A pair of members is compared in the methods that have both. The methods disagree on it if two put it in opposite orders, each by more than any stated margin, and it's otherwise too close to tell if one is within that margin. Signs are counted likewise. A percentage is null where the mean size is within the margin. Agreement between methods doesn't show that they're right.", "quantities": [{"quantity": "the defect's binding energy to the wall, in eV", "methods_and_checks": ["Plane-wave PAW DFT at 0 K in the DFT code. The structures are r²SCAN+rVV10's, and the other methods are single points on those, scaled to their own lattices. No measured binding energy was found. In cells of 1.5 to 2.25 times the area, those of 54 cases in wurtzites changed on average by 7% of their mean size (one more took another form), three in PbTiO₃ by 27% and nine in HfO₂ by 23%."], "members": [{"member": "−2%", "r²SCAN+rVV10": 0.111, "r²SCAN": 0.11, "PBEsol": 0.108, "LDA": 0.109, "HSE06": 0.112}, {"member": "0%", "r²SCAN+rVV10": 0.094, "r²SCAN": 0.094, "PBEsol": 0.091, "LDA": 0.092, "HSE06": 0.094}, {"member": "+2%", "r²SCAN+rVV10": 0.078, "r²SCAN": 0.078, "PBEsol": 0.075, "LDA": 0.076, "HSE06": 0.079}, {"member": "+4%", "r²SCAN+rVV10": 0.064, "r²SCAN": 0.064, "PBEsol": 0.061, "LDA": 0.061, "HSE06": 0.065}], "agreement": {"margin": 0.02, "all methods": {"on_each_member's_sign": {"agree": 4, "disagree": 0}, "on_each_pair's_order": {"agree": 3, "disagree": 0, "too_close_to_tell": 3}}, "r²SCAN against r²SCAN+rVV10": {"on_each_member's_sign": {"agree": 4, "disagree": 0}, "on_each_pair's_order": {"agree": 3, "disagree": 0, "too_close_to_tell": 3}, "mean_difference": -0.00025, "mean_absolute_difference_as_percent_of_the_mean_size": 0.3, "mean_absolute_difference_in_changes_between_members_as_percent_of_their_mean_size": 1.9}, "PBEsol against r²SCAN+rVV10": {"on_each_member's_sign": {"agree": 4, "disagree": 0}, "on_each_pair's_order": {"agree": 3, "disagree": 0, "too_close_to_tell": 3}, "mean_difference": -0.003, "mean_absolute_difference_as_percent_of_the_mean_size": 3.5, "mean_absolute_difference_in_changes_between_members_as_percent_of_their_mean_size": 0.0}, "LDA against r²SCAN+rVV10": {"on_each_member's_sign": {"agree": 4, "disagree": 0}, "on_each_pair's_order": {"agree": 3, "disagree": 0, "too_close_to_tell": 3}, "mean_difference": -0.00225, "mean_absolute_difference_as_percent_of_the_mean_size": 2.6, "mean_absolute_difference_in_changes_between_members_as_percent_of_their_mean_size": 1.9}, "HSE06 against r²SCAN+rVV10": {"on_each_member's_sign": {"agree": 4, "disagree": 0}, "on_each_pair's_order": {"agree": 3, "disagree": 0, "too_close_to_tell": 3}, "mean_difference": 0.00075, "mean_absolute_difference_as_percent_of_the_mean_size": 0.9, "mean_absolute_difference_in_changes_between_members_as_percent_of_their_mean_size": 1.9}}}, {"quantity": "the barrier of the step through the defect, as the mean of its two directions, less the clean wall's, in eV", "methods_and_checks": ["Plane-wave PAW DFT at 0 K in the DFT code. The structures are r²SCAN+rVV10's, and the other methods are single points on those, scaled to their own lattices. These barriers are for a periodic cell, and none has been checked against a measurement. In AlN eight defects' effects on one changed by 100% of their mean size, on average, in a cell of twice the area. The wall was held flat, so that all the rows of atoms in one plane reverse together. A wall that moves row by row meets lower barriers."], "members": [{"member": "−2%", "r²SCAN+rVV10": 0.52, "r²SCAN": 0.524, "PBEsol": 0.481, "LDA": 0.485, "HSE06": 0.539}, {"member": "0%", "r²SCAN+rVV10": 0.554, "r²SCAN": 0.557, "PBEsol": 0.511, "LDA": 0.517, "HSE06": 0.573}, {"member": "+2%", "r²SCAN+rVV10": 0.568, "r²SCAN": 0.572, "PBEsol": 0.52, "LDA": 0.525, "HSE06": 0.587}, {"member": "+4%", "r²SCAN+rVV10": 0.57, "r²SCAN": 0.576, "PBEsol": 0.516, "LDA": 0.521, "HSE06": 0.588}], "agreement": {"margin": 0.02, "all methods": {"on_each_member's_sign": {"agree": 4, "disagree": 0}, "on_each_pair's_order": {"agree": 3, "disagree": 0, "too_close_to_tell": 3}}, "r²SCAN against r²SCAN+rVV10": {"on_each_member's_sign": {"agree": 4, "disagree": 0}, "on_each_pair's_order": {"agree": 3, "disagree": 0, "too_close_to_tell": 3}, "mean_difference": 0.00425, "mean_absolute_difference_as_percent_of_the_mean_size": 0.8, "mean_absolute_difference_in_changes_between_members_as_percent_of_their_mean_size": 5.5}, "PBEsol against r²SCAN+rVV10": {"on_each_member's_sign": {"agree": 4, "disagree": 0}, "on_each_pair's_order": {"agree": 3, "disagree": 0, "too_close_to_tell": 3}, "mean_difference": -0.046, "mean_absolute_difference_as_percent_of_the_mean_size": 8.3, "mean_absolute_difference_in_changes_between_members_as_percent_of_their_mean_size": 30.5}, "LDA against r²SCAN+rVV10": {"on_each_member's_sign": {"agree": 4, "disagree": 0}, "on_each_pair's_order": {"agree": 3, "disagree": 0, "too_close_to_tell": 3}, "mean_difference": -0.041, "mean_absolute_difference_as_percent_of_the_mean_size": 7.4, "mean_absolute_difference_in_changes_between_members_as_percent_of_their_mean_size": 29.3}, "HSE06 against r²SCAN+rVV10": {"on_each_member's_sign": {"agree": 4, "disagree": 0}, "on_each_pair's_order": {"agree": 3, "disagree": 0, "too_close_to_tell": 3}, "mean_difference": 0.0187, "mean_absolute_difference_as_percent_of_the_mean_size": 3.4, "mean_absolute_difference_in_changes_between_members_as_percent_of_their_mean_size": 1.8}}}, {"quantity": "the highest climb to pass the defect, in the harder direction, less the clean wall's barrier, in eV", "methods_and_checks": ["Plane-wave PAW DFT at 0 K in the DFT code. The structures are r²SCAN+rVV10's, and the other methods are single points on those, scaled to their own lattices. These barriers are for a periodic cell, and none has been checked against a measurement. In AlN eight defects' effects on one changed by 100% of their mean size, on average, in a cell of twice the area. The wall was held flat, so that all the rows of atoms in one plane reverse together. A wall that moves row by row meets lower barriers."], "members": [{"member": "−2%", "r²SCAN+rVV10": 0.582, "r²SCAN": 0.585, "PBEsol": 0.542, "LDA": 0.549, "HSE06": 0.6}, {"member": "0%", "r²SCAN+rVV10": 0.621, "r²SCAN": 0.623, "PBEsol": 0.577, "LDA": 0.586, "HSE06": 0.64}, {"member": "+2%", "r²SCAN+rVV10": 0.64, "r²SCAN": 0.643, "PBEsol": 0.59, "LDA": 0.599, "HSE06": 0.659}, {"member": "+4%", "r²SCAN+rVV10": 0.645, "r²SCAN": 0.65, "PBEsol": 0.589, "LDA": 0.597, "HSE06": 0.663}], "agreement": {"margin": 0.02, "all methods": {"on_each_member's_sign": {"agree": 4, "disagree": 0}, "on_each_pair's_order": {"agree": 3, "disagree": 0, "too_close_to_tell": 3}}, "r²SCAN against r²SCAN+rVV10": {"on_each_member's_sign": {"agree": 4, "disagree": 0}, "on_each_pair's_order": {"agree": 4, "disagree": 0, "too_close_to_tell": 2}, "mean_difference": 0.00325, "mean_absolute_difference_as_percent_of_the_mean_size": 0.5, "mean_absolute_difference_in_changes_between_members_as_percent_of_their_mean_size": 4.3}, "PBEsol against r²SCAN+rVV10": {"on_each_member's_sign": {"agree": 4, "disagree": 0}, "on_each_pair's_order": {"agree": 3, "disagree": 0, "too_close_to_tell": 3}, "mean_difference": -0.0475, "mean_absolute_difference_as_percent_of_the_mean_size": 7.6, "mean_absolute_difference_in_changes_between_members_as_percent_of_their_mean_size": 26.0}, "LDA against r²SCAN+rVV10": {"on_each_member's_sign": {"agree": 4, "disagree": 0}, "on_each_pair's_order": {"agree": 3, "disagree": 0, "too_close_to_tell": 3}, "mean_difference": -0.0393, "mean_absolute_difference_as_percent_of_the_mean_size": 6.3, "mean_absolute_difference_in_changes_between_members_as_percent_of_their_mean_size": 24.5}, "HSE06 against r²SCAN+rVV10": {"on_each_member's_sign": {"agree": 4, "disagree": 0}, "on_each_pair's_order": {"agree": 4, "disagree": 0, "too_close_to_tell": 2}, "mean_difference": 0.0185, "mean_absolute_difference_as_percent_of_the_mean_size": 3.0, "mean_absolute_difference_in_changes_between_members_as_percent_of_their_mean_size": 1.9}}}]}